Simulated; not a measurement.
{"material": "Amm2 BaTiO₃(100) on I-42d MgGeAs₂(100)", "family": "junctions of semiconductors and insulators", "design": {"substrate": "MgGeAs2", "film": "BaTiO3 Amm2", "fit": 1}, "method": "One abrupt interface between two stoichiometric slabs in vacuum, at 0 K, with the film strained to the substrate. Indices are on the axes of each space group's standard setting. Each crystal was relaxed beforehand in r²SCAN+rVV10 in VASP. The learned potential PET-MAD ranked its faces and endings, and with D3 chose the arrangement, and but for magnetic metals and some other magnets set the film's thinning and inner displacements and each slab's far face, which DFT holds as they are. r²SCAN+rVV10 in our DFT code (PAW, 480 eV, dipole correction) relaxed up to 6 Å on each side of the interface, and the same atoms of each slab alone, for up to three pairs of endings. The values are those of the pair with the highest work of separation less the cost of its two cuts, which is the potential's less what the bare slabs gain in DFT. Band edges are those of the unstrained bulk crystals in HSE06, plus any spin–orbit shift from r²SCAN in VASP, lined up by the atoms' potentials in each slab's middle, and followed to the interface along any field there.", "check_against_measurements": {"summary": "The valence offsets were compared with published measurements on 103 pairs, whatever face was measured, and the conduction offsets on 40, many of them derived from measured gaps. They were 0.91 and 0.93 eV off (root mean square). Half of the valence offsets were within 0.38 eV, but 19 missed by over 1 eV, and the worst by 3.9 eV. Sorted afterwards, those with a face that is said to be made neutral by a partly filled plane, or with a warning of a field, did no better than predicting no change, and those with a gap of over 6 eV were about 1.2 eV off. The work and the dipole are unchecked. About a fifth of the library was added after this comparison: most of its magnets, ordered alloys and semimetals, every crystal of over 24 atoms, and those with Pr, Nd or a noble gas.", "properties": {"valence offset": {"bar": "missed, with a mean error in a change of 0.92 eV, against a bar of 0.35 and 1.76 for predicting no change", "least_change_taken_as_resolved": "0.95 eV"}, "conduction offset": {"bar": "missed, with a mean error in a change of 0.70 eV, against a bar of 0.35 and 1.42 for predicting no change", "least_change_taken_as_resolved": "0.95 eV"}}}, "warnings": ["Nothing tests how far the two crystals would react in time, or whether this interface could be grown. Other faces, endings or oxygen contents can give very different values."], "caution": "Some of these results are doubtful; see the notes after them.", "substrate": {"formula": "MgGeAs2", "space_group": "I-42d", "lattice_lengths_A": [5.944, 5.944, 11.071], "face": "(100)", "cells_in_the_ending": 1, "outer_planes_before_relaxing": "MgGe, As₄ at 1.5 Å, Mg₂Ge₂ at 3.0 Å (the cut goes through a plane of Mg₂Ge₂, and leaves it partly filled, with MgGe)", "on_the_relaxed_bare_face": "each element's outermost atom lies at a depth of 0.0 Å for Ge, 1.2 Å for Mg and 1.4 Å for As", "hse06_gap_eV": 1.51, "r2scan_rvv10_gap_without_spin_orbit_coupling_eV": 1.25, "spin_orbit_coupling_included": true, "bare_ionisation_energy_eV": 4.68, "bare_electron_affinity_eV": 3.17}, "film": {"formula": "BaTiO3", "space_group": "Amm2", "lattice_lengths_A": [3.972, 5.668, 5.683], "face": "(100)", "cells_in_the_ending": 1, "outer_planes_before_relaxing": "TiO₂, BaO at 2.0 Å", "on_the_relaxed_bare_face": "each element's outermost atom lies at a depth of 0.0 Å for O, 0.1 Å for Ti and 1.9 Å for Ba", "note": "The lattice lengths are the unstrained crystal's, and the bare levels the strained film's.", "hse06_gap_eV": 3.52, "r2scan_rvv10_gap_without_spin_orbit_coupling_eV": 2.44, "spin_orbit_coupling_included": true, "bare_ionisation_energy_eV": 7.41, "bare_electron_affinity_eV": 3.89}, "fit": "4 cells of BaTiO₃(100) on 1 of MgGeAs₂(100), with [001] along [010], in 65.8 Å² and 164 atoms; the film is strained by +4.6% and −2.4% in the plane and −0.4% along its normal", "values": {"valence_offset_eV": -2.7, "conduction_offset_eV": -0.7, "work_of_separation_J_per_m2": 1.36, "shortest_distance_across_A": 1.8, "interface_dipole_eV": 0.03, "alignment": "staggered (type II), with the lower conduction edge in BaTiO₃ and the higher valence edge in MgGeAs₂"}, "standard_errors": {}, "definitions": {"valence_offset_eV": "The film's valence edge less the substrate's.", "conduction_offset_eV": "The film's conduction edge less the substrate's.", "work_of_separation_J_per_m2": "The energy to part the interface into two relaxed slabs, with the film still strained.", "shortest_distance_across_A": "The shortest distance between an atom of the substrate and one of the film.", "interface_dipole_eV": "How far joining raises the film's levels against the substrate's, from where a common vacuum level puts them."}, "search": ["the learned potential PET-MAD, with D3's dispersion, relaxed 96 placings of 4 pairs of endings, and has a work of separation of 1.46 J/m² for this one", "MgGeAs₂ ends, before relaxing and in one cell of its face, in MgGe, As₄ at 1.5 Å, Mg₂Ge₂ at 3.0 Å (the cut goes through a plane of Mg₂Ge₂, and leaves it partly filled, with MgGe)", "BaTiO₃ ends, before relaxing and in one cell of its face, in TiO₂, BaO at 2.0 Å"], "other_endings": ["in the same DFT with BaTiO₃ ending in BaO, TiO₂ at 2.0 Å, which ranks 0.29 J/m² behind: valence offset −2.53 eV, conduction offset −0.53 eV, dipole −3.25 eV and work of separation 1.07 J/m², with a bare ionisation energy of 3.97 eV for BaTiO₃ and O–Ge nearest across (its joined cell's furthest atom, of Ge, moved 0.65 Å; less sure, for a rearranged bare slab)", "in the same DFT with MgGeAs₂ ending in As₂, Mg₂Ge₂ at 1.5 Å, As₄ at 3.0 Å (the cut goes through a plane of As₄, and leaves it partly filled, with As₂), which ranks 0.39 J/m² behind: valence offset −2.38 eV, conduction offset −0.38 eV, dipole −0.22 eV and work of separation 0.90 J/m², with a bare ionisation energy of 5.25 eV for MgGeAs₂ and O–As nearest across (its joined cell's furthest atom, of As, moved 1.74 Å; less sure, for a field in a slab, next to no gap in the joined cell and a rearranged joined cell)"], "bonding": "shortest distance across 1.80 Å (O–Ge, the film's atom first); contacts within 1.17 times their covalent radii and 0.7 Å of both atoms' shortest: O–Ge 1.5 per nm² at 1.80 Å, O–Mg 4.6 per nm² at 2.03–2.16 Å, Ti–As 6.1 per nm² at 2.67–2.73 Å", "structure": {"cell_A": [[5.944, 0.0, 0.0], [0.0, 11.071, 0.0], [0.0, 0.0, 56.0]], "symbols": "Mg Ge As As As As Mg Mg Ge Ge As As As As Mg Mg Ge Ge As As As As Mg Mg Ge Ge As As As As Mg Mg Ge Ge As As As As Mg Mg Ge Ge As As As As Mg Mg Ge Ge As As As As Mg Mg Ge Ge As As As As Mg Ge Ba O Ti O O Ba O Ti O O Ba O Ti O O Ba O Ti O O Ba O Ti O O Ba O Ti O O Ba O Ti O O Ba O Ti O O Ba O Ti O O Ba O Ti O O Ba O Ti O O Ba O Ti O O Ba O Ti O O Ba O Ti O O Ba O Ti O O Ba O Ti O O Ba O Ti O O Ba O Ti O O Ba O Ti O O Ba O Ti O O", "substrate_atoms": 64, "positions_from_the_learned_potential_A": [[0.3, 10.85, 8.37], [5.2, 6.56, 6.58], [5.16, 4.82, 8.18], [2.0, 1.57, 8.11], [0.97, 6.61, 8.35], [4.22, 9.34, 8.36], [3.05, 5.48, 9.68], [0.19, 2.73, 9.65], [2.98, 0.03, 9.69], [5.84, 8.23, 9.87], [1.45, 9.69, 11.07], [4.52, 6.86, 11.34], [4.36, 1.4, 11.2], [1.51, 4.16, 11.38], [5.94, 0.0, 12.74], [2.97, 8.3, 12.74], [5.94, 5.54, 12.74], [2.97, 2.77, 12.74], [4.46, 4.15, 14.08], [1.63, 1.38, 14.22], [1.34, 6.92, 14.22], [4.46, 9.69, 14.37], [2.97, 5.54, 15.71], [5.94, 2.77, 15.71], [2.97, 0.0, 15.71], [5.94, 8.3, 15.71], [1.49, 9.69, 17.05], [4.61, 6.92, 17.2], [4.31, 1.38, 17.2], [1.49, 4.15, 17.34], [5.94, 0.0, 18.68], [2.97, 8.3, 18.68], [5.94, 5.54, 18.68], [2.97, 2.77, 18.68], [4.46, 4.15, 20.02], [1.63, 1.38, 20.17], [1.34, 6.92, 20.17], [4.46, 9.69, 20.31], [2.97, 5.54, 21.65], [5.94, 2.77, 21.65], [2.97, 0.0, 21.65], [5.94, 8.3, 21.65], [1.49, 9.69, 22.99], [4.61, 6.92, 23.14], [4.31, 1.38, 23.14], [1.49, 4.15, 23.29], [5.94, 0.0, 24.63], [2.97, 8.3, 24.63], [5.94, 5.54, 24.63], [2.97, 2.77, 24.63], [4.44, 4.15, 25.97], [1.7, 1.33, 26.12], [1.3, 7.0, 26.1], [4.43, 9.66, 26.22], [3.02, 5.68, 27.55], [0.05, 2.73, 27.5], [2.98, 10.94, 27.64], [5.87, 8.35, 27.66], [1.22, 9.94, 28.99], [4.85, 6.7, 29.08], [4.56, 1.15, 29.07], [1.29, 4.39, 29.07], [1.18, 6.77, 30.61], [2.92, 2.81, 29.68], [1.25, 6.85, 49.37], [4.39, 6.84, 49.42], [4.18, 6.84, 47.54], [2.88, 8.2, 47.53], [2.88, 5.48, 47.53], [1.28, 6.85, 45.5], [4.38, 6.84, 45.51], [4.16, 6.85, 43.55], [2.9, 8.19, 43.55], [2.89, 5.49, 43.55], [1.28, 6.85, 41.58], [4.37, 6.84, 41.58], [4.16, 6.85, 39.6], [2.9, 8.19, 39.6], [2.89, 5.49, 39.6], [1.28, 6.85, 37.62], [4.37, 6.84, 37.62], [4.15, 6.83, 35.67], [2.91, 8.19, 35.67], [2.91, 5.49, 35.64], [1.28, 6.85, 33.77], [4.35, 6.88, 33.64], [4.08, 6.91, 31.67], [2.88, 8.27, 31.64], [2.76, 5.68, 31.59], [1.25, 1.31, 49.37], [4.39, 1.31, 49.42], [4.18, 1.31, 47.54], [2.88, 2.67, 47.53], [2.88, 11.02, 47.53], [1.28, 1.31, 45.5], [4.38, 1.31, 45.51], [4.16, 1.32, 43.55], [2.9, 2.65, 43.55], [2.89, 11.03, 43.55], [1.28, 1.31, 41.58], [4.37, 1.31, 41.58], [4.16, 1.32, 39.6], [2.9, 2.65, 39.6], [2.89, 11.03, 39.6], [1.28, 1.31, 37.62], [4.37, 1.31, 37.62], [4.16, 1.32, 35.68], [2.91, 2.67, 35.66], [2.92, 11.02, 35.65], [1.35, 1.31, 33.65], [4.33, 1.35, 33.68], [4.37, 1.06, 31.79], [2.89, 2.74, 31.48], [2.95, 11.03, 31.77], [4.23, 9.61, 49.37], [1.42, 9.61, 49.42], [1.2, 9.61, 47.54], [5.86, 10.97, 47.53], [5.86, 8.25, 47.53], [4.25, 9.61, 45.5], [1.4, 9.61, 45.51], [1.19, 9.62, 43.55], [5.87, 10.95, 43.55], [5.86, 8.26, 43.55], [4.26, 9.62, 41.58], [1.4, 9.61, 41.58], [1.19, 9.62, 39.6], [5.87, 10.95, 39.6], [5.86, 8.26, 39.6], [4.26, 9.62, 37.62], [1.4, 9.61, 37.62], [1.2, 9.63, 35.69], [5.9, 10.98, 35.63], [5.89, 8.27, 35.65], [4.3, 9.57, 33.69], [1.45, 9.61, 33.68], [1.32, 9.64, 31.76], [5.84, 10.96, 31.84], [0.18, 8.22, 31.64], [4.23, 4.08, 49.37], [1.42, 4.07, 49.42], [1.2, 4.08, 47.54], [5.86, 5.44, 47.53], [5.86, 2.71, 47.53], [4.25, 4.08, 45.5], [1.4, 4.07, 45.51], [1.19, 4.09, 43.55], [5.87, 5.42, 43.55], [5.86, 2.72, 43.55], [4.26, 4.08, 41.58], [1.4, 4.07, 41.58], [1.19, 4.09, 39.6], [5.87, 5.42, 39.6], [5.86, 2.72, 39.6], [4.26, 4.08, 37.62], [1.4, 4.07, 37.62], [1.17, 4.06, 35.67], [5.87, 5.42, 35.63], [5.88, 2.72, 35.63], [4.2, 4.09, 33.57], [1.45, 4.05, 33.66], [1.05, 4.03, 31.76], [5.91, 5.49, 31.77], [5.81, 2.7, 31.76]], "relaxed_positions_A": [[0.3, 10.85, 8.37], [5.2, 6.56, 6.58], [5.16, 4.82, 8.18], [2.0, 1.57, 8.11], [0.97, 6.61, 8.35], [4.22, 9.34, 8.36], [3.05, 5.48, 9.68], [0.19, 2.73, 9.65], [2.98, 0.03, 9.69], [5.84, 8.23, 9.87], [1.45, 9.69, 11.07], [4.52, 6.86, 11.34], [4.36, 1.4, 11.2], [1.51, 4.16, 11.38], [5.94, 0.0, 12.74], [2.97, 8.3, 12.74], [5.94, 5.54, 12.74], [2.97, 2.77, 12.74], [4.46, 4.15, 14.08], [1.63, 1.38, 14.22], [1.34, 6.92, 14.22], [4.46, 9.69, 14.37], [2.97, 5.54, 15.71], [5.94, 2.77, 15.71], [2.97, 0.0, 15.71], [5.94, 8.3, 15.71], [1.49, 9.69, 17.05], [4.61, 6.92, 17.2], [4.31, 1.38, 17.2], [1.49, 4.15, 17.34], [5.94, 0.0, 18.68], [2.97, 8.3, 18.68], [5.94, 5.54, 18.68], [2.97, 2.77, 18.68], [4.46, 4.15, 20.02], [1.63, 1.38, 20.17], [1.34, 6.92, 20.17], [4.46, 9.69, 20.31], [2.97, 5.54, 21.65], [5.94, 2.77, 21.65], [2.97, 0.0, 21.65], [5.94, 8.3, 21.65], [1.49, 9.69, 22.99], [4.61, 6.92, 23.14], [4.31, 1.38, 23.14], [1.49, 4.15, 23.29], [5.94, 0.0, 24.63], [2.97, 8.3, 24.63], [5.94, 5.54, 24.63], [2.97, 2.77, 24.63], [4.44, 4.16, 25.96], [1.69, 1.33, 26.13], [1.28, 7.0, 26.11], [4.45, 9.67, 26.24], [3.0, 5.67, 27.52], [0.01, 2.73, 27.49], [2.97, 10.95, 27.63], [5.86, 8.34, 27.68], [1.33, 9.81, 29.03], [4.76, 6.73, 29.09], [4.53, 1.16, 29.08], [1.28, 4.36, 29.07], [1.14, 6.73, 30.55], [2.92, 2.81, 29.72], [1.28, 6.86, 49.39], [4.42, 6.85, 49.43], [4.2, 6.85, 47.55], [2.91, 8.21, 47.54], [2.91, 5.49, 47.54], [1.31, 6.86, 45.51], [4.4, 6.85, 45.52], [4.18, 6.86, 43.56], [2.93, 8.19, 43.57], [2.92, 5.5, 43.57], [1.31, 6.86, 41.59], [4.4, 6.85, 41.59], [4.18, 6.86, 39.61], [2.93, 8.19, 39.61], [2.92, 5.5, 39.61], [1.31, 6.86, 37.63], [4.4, 6.85, 37.63], [4.18, 6.84, 35.66], [2.94, 8.2, 35.68], [2.93, 5.49, 35.65], [1.3, 6.86, 33.77], [4.38, 6.88, 33.67], [4.1, 6.91, 31.68], [2.98, 8.32, 31.7], [2.74, 5.72, 31.6], [1.28, 1.32, 49.39], [4.42, 1.32, 49.43], [4.2, 1.32, 47.55], [2.91, 2.68, 47.54], [2.91, 11.02, 47.54], [1.31, 1.32, 45.51], [4.4, 1.32, 45.52], [4.18, 1.33, 43.56], [2.93, 2.66, 43.57], [2.92, 11.03, 43.57], [1.31, 1.32, 41.59], [4.4, 1.31, 41.59], [4.18, 1.33, 39.61], [2.93, 2.66, 39.61], [2.92, 11.03, 39.61], [1.31, 1.32, 37.63], [4.4, 1.31, 37.63], [4.18, 1.33, 35.66], [2.93, 2.68, 35.67], [2.95, 11.03, 35.67], [1.38, 1.31, 33.65], [4.36, 1.35, 33.7], [4.42, 1.05, 31.78], [2.86, 2.79, 31.52], [2.96, 11.05, 31.78], [4.25, 9.62, 49.39], [1.44, 9.62, 49.43], [1.23, 9.62, 47.55], [5.88, 10.98, 47.54], [5.88, 8.26, 47.54], [4.28, 9.62, 45.51], [1.43, 9.62, 45.52], [1.21, 9.63, 43.56], [5.9, 10.96, 43.57], [5.89, 8.27, 43.57], [4.28, 9.62, 41.59], [1.43, 9.62, 41.59], [1.21, 9.63, 39.61], [5.9, 10.96, 39.61], [5.89, 8.27, 39.61], [4.28, 9.62, 37.63], [1.43, 9.62, 37.63], [1.22, 9.64, 35.66], [5.93, 10.99, 35.64], [5.91, 8.27, 35.67], [4.32, 9.57, 33.7], [1.47, 9.62, 33.7], [1.37, 9.63, 31.72], [5.85, 10.96, 31.85], [0.26, 8.2, 31.64], [4.25, 4.09, 49.39], [1.44, 4.08, 49.43], [1.23, 4.09, 47.55], [5.88, 5.44, 47.54], [5.88, 2.72, 47.54], [4.28, 4.09, 45.51], [1.43, 4.08, 45.52], [1.21, 4.09, 43.56], [5.9, 5.43, 43.57], [5.89, 2.73, 43.57], [4.28, 4.09, 41.59], [1.43, 4.08, 41.59], [1.21, 4.09, 39.61], [5.9, 5.43, 39.61], [5.89, 2.73, 39.61], [4.28, 4.09, 37.63], [1.43, 4.08, 37.63], [1.19, 4.07, 35.67], [5.9, 5.43, 35.65], [5.9, 2.73, 35.66], [4.19, 4.1, 33.58], [1.44, 4.07, 33.67], [1.04, 4.03, 31.77], [5.88, 5.49, 31.78], [5.8, 2.71, 31.78]], "largest_force_eV_per_A": 0.05}, "notes_on_the_results": {"known_limit": "Our DFT code often warns that a k-mesh, which is shifted off Γ, lacks the crystal's symmetry. For 107 bulk crystals with that warning, the HSE06 gaps were within 0.1 eV of VASP's. Its effect on the slabs is untested. ", "warnings": ["MgGeAs₂'s bare levels, and so the dipole, are those of its partly filled plane, and may be far from a real surface's. So may the line-up, where the crystals hardly bond.", "In the slab of BaTiO₃, the elements' potentials have shifted from the bulk's by amounts that differ by 0.30 eV, and their mean places its edges.", "The joined cell has rearranged, moving an atom of Mg in MgGeAs₂ by 2.4 Å, and another search could end elsewhere.", "Alone, the slab of MgGeAs₂ has rearranged, moving an atom of Ge by 1.5 Å. Its bare levels are that slab's, and the work is measured against it."]}, "run_times": ["structure search with the learned potential PET-MAD and D3 (164 atoms): 1,139 s on 16 vCPUs (AMD EPYC).", "r²SCAN+rVV10 potentials and edges of a bulk crystal in our DFT code, 2 runs (5 to 8 atoms): 6 to 17 s each on 16 vCPUs (AMD EPYC, Intel Xeon).", "HSE06 band edges of a bulk crystal in our DFT code, 2 runs (5 to 8 atoms): 19 to 21 s each on 16 vCPUs (AMD EPYC, Intel Xeon).", "r²SCAN+rVV10 relaxation of a slab in our DFT code, 2 runs (164 atoms): 3,711 to 4,545 s each on 16 vCPUs (Intel Xeon).", "r²SCAN+rVV10 relaxation of a slab in our DFT code, 7 runs (64 to 164 atoms): 89 to 1,717 s each on 16 vCPUs (AMD EPYC, Intel Xeon).", "r²SCAN+rVV10 single point of a slab in our DFT code, 7 runs (64 to 164 atoms): 35 to 862 s each on 16 vCPUs (AMD EPYC, Intel Xeon)."]}